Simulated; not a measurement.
{"property": "ideal shear strength", "host": "IrSi", "host_structure": "MnP-type", "load": "shear on (0 0 1) along [0 1 0]", "series": ["Ideal strengths of MnP-type IrSi", "The ideal strength of MnP-type crystals in shear on (0 0 1) along [0 1 0]"], "definition": "The crystal's (0 0 1) planes, whose normal is z, are sheared evenly towards [0 1 0], which is x, with its atoms and the other five stresses relaxed. The ideal strength is the first peak of the true stress against the engineering strain, along a path that keeps the cell's periodicity and the symmetry that the load leaves. It is an upper bound for a crystal with no defects, and real ones usually fail far below it.", "method": "r²SCAN, PBEsol and RPBE each relaxed the crystal and followed its own path, in VASP 6.6.1 (a patched build), in a cell of 8 atoms with 864 k-points and Methfessel–Paxton smearing of 0.2 eV. All values are from plane waves to 600 eV and the PAW datasets Ir_sv_GW and Si. Stresses were corrected for the basis's Pulay stress. An optimiser of ours relaxed whatever the load's symmetry leaves free, until what was left should change the stress by about 1% or 0.02 GPa, though a point, even the peak, can be some 6% high where the crystal is about to give way. The highest point was then nudged, within that symmetry, and relaxed again more tightly. A fall of under 2% or 0.12 GPa isn't counted as a peak. The peak is the highest calculated point, so its strain can be off by half a step, and its stress can be about 2% low. The runs had no spin, and at the highest stress a start from parallel moments found no lower state. r²SCAN's path was tested near its highest stress, and further back if it was unstable there. The test took the phonons by finite displacements (Phonopy), at the 2 wavevectors of a supercell of 16 atoms with 192 k-points, and long waves in every direction from the elastic constants under that stress. It misses instabilities at other wavevectors, and any that has healed by that strain. Wavevectors are in the conventional cell's reciprocal vectors. There is no spin–orbit coupling, zero-point motion or temperature.", "known_errors": "On the cases calculated so far, the main method missed its check against published measurements, most of them taken from abstracts or at second hand: a crystal's lowest limit in shear differed from the stress at an indenter's first pop-in by 38% (1.9 GPa) at the median of 22 crystals, and was the higher in 12, and the order was right in 83% of the pairs whose measurements differ by over 30%. In a sample of cases, a finer k-mesh with less smearing moved most peaks by under 1%, but several metals' by up to 7%. Where a curve pauses, the mesh can also decide whether that pause counts as the first peak, and so change the value severalfold. Single points in a second code, our DFT code, on the same structures gave most peak stresses within 2%, and all over 1 GPa within 6%. A metal's first slope is less certain than its peak. ", "peak_stress_GPa": {"r2SCAN": 14.8, "PBEsol": 13.1, "RPBE": 12.6}, "agreement": "The methods span 2.2 GPa, or 16% of their mean size.", "strain_at_the_peak_percent": {"r2SCAN": 13.0, "PBEsol": 12.1, "RPBE": 12.2}, "how_the_path_ends": {"r2SCAN, PBEsol and RPBE": "The stress passes through a smooth peak."}, "earlier_instability": "In r²SCAN no tested phonon or long wave is clearly unstable at a strain of 12.2%, where the stress is 99% of its highest.", "peak_stress_over_modulus_under_this_load_r2SCAN": 0.112, "unstrained_crystal": {"space_group": "Pnma (62)", "conventional_cell_to_which_the_indices_refer": {"r2SCAN": {"a_ang": 5.541, "b_ang": 3.25, "c_ang": 6.27}, "PBEsol": {"a_ang": 5.533, "b_ang": 3.225, "c_ang": 6.274}, "RPBE": {"a_ang": 5.593, "b_ang": 3.288, "c_ang": 6.333}}, "modulus_under_this_load_from_the_elastic_constants_r2SCAN_GPa": 133, "the_same_from_a_parabola_through_the_path's_first_three_points_r2SCAN_GPa": 133, "structure_r2SCAN": {"cell_ang": [[0.0, -5.541, 0.0], [3.25, 0.0, 0.0], [0.0, 0.0, 6.27]], "atoms_ang": ["Ir 0.813 -0.008 1.288", "Ir 2.438 -2.762 4.423", "Ir 2.438 -5.533 4.983", "Ir 0.813 -2.779 1.847", "Si 0.813 -1.006 3.531", "Si 2.438 -1.765 0.396", "Si 2.438 -4.535 2.740", "Si 0.813 -3.776 5.875"]}}, "path_r2SCAN": {"columns": ["strain_percent", "stress_GPa", "energy_meV_per_atom", "volume_change_percent", "strain_along_z_percent", "the_Ir–Si_bond_that_stretches_most_ang"], "rows": ["0.0 | 0.0 | 0.0 | 0.0 | 0.0 | 2.554", "1.4 | 1.85 | 1.2 | 0.0 | 0.0 | 2.559", "3.5 | 4.62 | 7.1 | 0.0 | 0.1 | 2.566", "7.0 | 9.09 | 28.4 | 0.1 | 0.6 | 2.582", "10.5 | 13.2 | 63.5 | 0.1 | 1.4 | 2.611", "12.2 | 14.7 | 86.4 | 0.1 | 2.4 | 2.646", "13.0 | 14.8 | 96.8 | 0.0 | 3.2 | 2.676", "14.0 | 14.5 | 112.0 | -0.1 | 4.2 | 2.716", "17.5 | 13.9 | 157.2 | -0.4 | 6.1 | 2.796"]}, "tests_of_stability_r2SCAN": {"columns": ["strain_percent", "lowest_phonon", "stiffness_of_the_softest_long_wave_GPa"], "rows": ["12.2 | 1.81 THz at Γ | 5.1"]}, "path_PBEsol_strain_percent_and_stress_GPa": "0.0 0.0; 1.4 1.76; 3.5 4.37; 7.0 8.58; 8.8 10.5; 10.5 12.3; 11.3 12.9; 12.1 13.1; 13.0 12.6; 14.0 12.1; 17.5 11.5", "path_RPBE_strain_percent_and_stress_GPa": "0.0 0.0; 1.4 1.61; 3.5 4.01; 7.0 7.89; 10.5 11.4; 12.2 12.6; 13.1 12.4; 14.0 12.1", "at_the_highest_stress_r2SCAN": {"space_group": "P2_1/c (14)", "stresses_xx_yy_zz_yz_xz_xy_GPa_tension_positive": [0.0, 0.0, -0.01, 0.0, 14.8, 0.0], "bonds_in_the_cell_with_their_lengths_unstrained_and_here_ang": ["4 Ir–Si: 2.55 to 2.68", "2 Si–Si: 2.70 to 2.81", "4 Ir–Si: 2.45 to 2.50", "4 Ir–Si: 2.40 to 2.44", "4 Ir–Si: 2.44 to 2.45", "4 Ir–Ir: 2.83 to 2.83", "4 Ir–Si: 2.40 to 2.36", "4 Ir–Si: 2.55 to 2.49", "2 Si–Si: 2.70 to 2.59"], "structure": {"cell_ang": [[0.0, -5.567, 0.0], [3.136, 0.0, 0.0], [0.812, 0.0, 6.468]], "atoms_ang": ["Ir 1.033 0.041 1.357", "Ir 3.007 -2.825 4.591", "Ir 2.915 -5.608 5.111", "Ir 0.941 -2.742 1.877", "Si 1.285 -1.036 3.594", "Si 2.447 -1.748 0.360", "Si 2.663 -4.531 2.874", "Si 1.501 -3.819 6.109"]}}, "run_times": ["r²SCAN relaxation of the crystal, in VASP (8 atoms): 1,278 s on 32 vCPUs (AMD EPYC).", "r²SCAN relaxations along the path, in VASP, 2 runs (8 atoms): 1,514 to 1,658 s each on 32 vCPUs (AMD EPYC).", "r²SCAN single point at the peak, and a trial of moments, in VASP (8 atoms): 361 s on 32 vCPUs (AMD EPYC).", "r²SCAN phonons and stiffness of the unstrained crystal, in VASP (32 atoms): 8,382 s on 32 vCPUs (AMD EPYC).", "r²SCAN phonons and stiffness of the strained crystal, in VASP (16 atoms): 4,681 s on 32 vCPUs (AMD EPYC).", "PBEsol relaxation of the crystal, in VASP (8 atoms): 227 s on 32 vCPUs (AMD EPYC).", "PBEsol relaxations along the path, in VASP, 2 runs (8 atoms): 314 to 1,243 s each on 32 vCPUs (AMD EPYC).", "RPBE relaxation of the crystal, in VASP (8 atoms): 196 s on 32 vCPUs (AMD EPYC).", "RPBE relaxations along the path, in VASP (8 atoms): 1,280 s on 32 vCPUs (Intel Xeon)."]}